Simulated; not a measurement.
{"formula": "Y4As3Te", "space_group": "P6_3/mmc", "property": "orbital make-up of the electronic states", "method": {"name": "r²SCAN+rVV10, with Löwdin's projections of the states", "program": "our DFT code", "known_error": "In our tests on 61 crystals, our DFT code and VASP agreed within 0.05 eV on a centre and 1 point on a share nine times in ten, but another choice of orbitals often changes a share by 10 to 60% of itself, and typically moves a centre by 0.1 eV, or by 0.3 for an early metal's d and 0.7 for a metal's p."}, "notes": ["Our DFT code projects the states on free atoms' orbitals, made orthogonal by Löwdin's method, and our own script averages over energy, so counts and shares are approximate.", "A shell's centre is the mean energy of the middle 80% of its filled states, over all its element's atoms, and its marks are the means around their 10% and 90% points. Its count includes its share of the bonds, so a formally empty shell has one too.", "Energies are from the Fermi level, and states are counted down to −17 eV. A shell may have gaps between its marks, so its centre is a mean and needn't be a level. Weight in a distant band can pull a mark far out, and the centre too.", "Densities of states are of both spins, and are converged to about 5%, except beside narrow peaks and in dips. Those at the Fermi level are averaged over about 0.1 eV, so beside a steep edge they take in its tail.", "The rest of the states lies in shells that aren't named, such as most elements' outer s, or in no orbital, as between the atoms. Most metals' empty p shells aren't projected on, so their neighbours' counts and shares take in part of that weight.", "The d shell of Y is wide enough to take in part of the neighbours' states, so its weight in the filled states and at the Fermi level can be too high.", "These states are calculated without spin–orbit coupling, which would split Te 5p."], "caution": "The crystal's structure or ground state is in some doubt; see the notes after the results.", "structure": {"cell": {"a": 4.15, "c": 27.417}, "sites": [["Y", "4e", 0, 0, 0.1755], ["Y", "4f", "1/3", "2/3", 0.0586], ["As", "2a", 0, 0, 0], ["As", "4f", "1/3", "2/3", 0.6209], ["Te", "2c", "1/3", "2/3", 0.25]], "relaxed_in": "r²SCAN+rVV10", "starting_structure": "a guess, made by putting other elements into another crystal's structure, and relaxing or resizing it with learned potentials"}, "values": {"filled_shells": {"Y 4d": {"electrons_per_atom": 2.0, "centre_eV": null, "lower_mark_eV": null, "upper_mark_eV": -1.1}, "As 4s": {"electrons_per_atom": 1.5, "centre_eV": -11.15, "lower_mark_eV": -11.6, "upper_mark_eV": -10.6}, "As 4p": {"electrons_per_atom": 4.0, "centre_eV": -3.08, "lower_mark_eV": -4.4, "upper_mark_eV": -2.1}, "Te 5s": {"electrons_per_atom": 1.7, "centre_eV": -12.44, "lower_mark_eV": -12.8, "upper_mark_eV": -11.8}, "Te 5p": {"electrons_per_atom": 4.6, "centre_eV": -4.07, "lower_mark_eV": -5.3, "upper_mark_eV": -2.7}}, "states_at_the_fermi_level_per_eV_per_atom": 0.22, "mean_states_per_eV_per_atom_in_ranges_from_the_fermi_level": {"−1.5 to 0 eV": 0.1, "−0.3 to 0 eV": 0.17, "0 to 0.3 eV": 0.32, "0 to 1.5 eV": 0.45}, "shares_at_the_fermi_level_percent": {"Y 4d": 83, "As 4p": 10, "Te 5p": 2, "the rest": 5}, "states_at_the_fermi_level_per_eV_per_atom_of_its_element": {"Y 4d": 0.37, "As 4s": 0.001, "As 4p": 0.059, "Te 5s": 0.003, "Te 5p": 0.031}}, "ground_state": {"method": "r²SCAN+rVV10", "program": "our DFT code", "energy_above_hull_meV_per_atom": 0, "magnetic_order": "none"}, "notes_on_the_results": {"notes": ["Part of Y 4d lies far down, among the s bands, which pull its lower mark down to −9.4 eV, and can pull its centre too, which comes out at −3.49 eV, so neither is given as a value.", "Within 1.5 eV of the Fermi level the density of states, per eV and atom and averaged over about 0.1 eV, is highest (0.74) at the upper end of that range. Within 1.5 eV of the Fermi level it is lowest (0.026) at −1.05 eV.", "The remaining notes are on the crystal's structure and ground state.", "Learned potentials relaxed some other structures of this formula and put them higher, and DFT didn't calculate them, so one may still be lower."]}, "run_times": {"this_property": ["Our DFT code, r²SCAN+rVV10 single point with density of states (16 atoms, 300 k-points, 972-point k-mesh for the density of states): 34 s on 16 vCPUs (AMD EPYC)."]}}